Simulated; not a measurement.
{"material": "Cmc2₁ Si₂N₂O(010) on P-3m1 SrMg₂Bi₂(10-11)", "family": "junctions of semiconductors and insulators", "design": {"substrate": "SrMg2Bi2", "film": "Si2N2O", "fit": 1}, "method": "One abrupt interface between two stoichiometric slabs in vacuum, at 0 K, with the film strained to the substrate. Indices are on the axes of each space group's standard setting. Each crystal was relaxed beforehand in r²SCAN+rVV10 in VASP. The learned potential PET-MAD ranked its faces and endings, and with D3 chose the arrangement, and but for magnetic metals and some other magnets set the film's thinning and inner displacements and each slab's far face, which DFT holds as they are. r²SCAN+rVV10 in our DFT code (PAW, 480 eV, dipole correction) relaxed up to 6 Å on each side of the interface, and the same atoms of each slab alone, for up to three pairs of endings. The values are those of the pair with the highest work of separation less the cost of its two cuts, which is the potential's less what the bare slabs gain in DFT. Band edges are those of the unstrained bulk crystals in HSE06, plus any spin–orbit shift, lined up by the atoms' potentials in each slab's middle, and followed to the interface along any field there. The spin–orbit shifts of SrMg₂Bi₂ are HSE06's own, on that build. They're how far the whole zone's edges move, against the mean potential, when the coupling is turned on.", "check_against_measurements": {"summary": "The valence offsets were compared with published measurements on 103 pairs, whatever face was measured, and the conduction offsets on 40, many of them derived from measured gaps. They were 0.91 and 0.93 eV off (root mean square). Half of the valence offsets were within 0.38 eV, but 19 missed by over 1 eV, and the worst by 3.9 eV. Sorted afterwards, those with a face that is said to be made neutral by a partly filled plane, or with a warning of a field, did no better than predicting no change, and those with a gap of over 6 eV were about 1.2 eV off. The work and the dipole are unchecked. About a fifth of the library was added after this comparison: most of its magnets, ordered alloys and semimetals, every crystal of over 24 atoms, and those with Pr, Nd or a noble gas.", "properties": {"valence offset": {"bar": "missed, with a mean error in a change of 0.92 eV, against a bar of 0.35 and 1.76 for predicting no change", "least_change_taken_as_resolved": "0.95 eV"}, "conduction offset": {"bar": "missed, with a mean error in a change of 0.70 eV, against a bar of 0.35 and 1.42 for predicting no change", "least_change_taken_as_resolved": "0.95 eV"}}}, "warnings": ["Nothing tests how far the two crystals would react in time, or whether this interface could be grown. Other faces, endings or oxygen contents can give very different values."], "caution": "Some of these results are doubtful; see the notes after them.", "substrate": {"formula": "SrMg2Bi2", "space_group": "P-3m1", "lattice_lengths_A": [4.796, 4.796, 7.939], "face": "(10-11)", "cells_in_the_ending": 1, "outer_planes_before_relaxing": "Mg, SrBi at 0.9 Å, Bi at 1.4 Å, Mg at 2.1 Å", "on_the_relaxed_bare_face": "each element's outermost atom lies at a depth of 0.0 Å for Mg, 0.3 Å for Bi and 0.8 Å for Sr", "hse06_gap_eV": 0.48, "r2scan_rvv10_gap_without_spin_orbit_coupling_eV": 1.14, "spin_orbit_coupling_included": true, "bare_ionisation_energy_eV": 3.31, "bare_electron_affinity_eV": 2.83}, "film": {"formula": "Si2N2O", "space_group": "Cmc2_1", "lattice_lengths_A": [8.874, 5.489, 4.849], "face": "(010)", "cells_in_the_ending": 1, "outer_planes_before_relaxing": "Si₂N₂, O at 0.5 Å, O at 0.9 Å, Si₂N₂ at 1.3 Å", "on_the_relaxed_bare_face": "each element's outermost atom lies at a depth of 0.0 Å for N, 0.1 Å for O and 0.4 Å for Si", "note": "The lattice lengths are the unstrained crystal's, and the bare levels the strained film's.", "hse06_gap_eV": 6.65, "r2scan_rvv10_gap_without_spin_orbit_coupling_eV": 5.54, "spin_orbit_coupling_included": false, "bare_ionisation_energy_eV": 7.94, "bare_electron_affinity_eV": 1.29}, "fit": "2 cells of Si₂N₂O(010) on 2 of SrMg₂Bi₂(10-11), with [001] along [1-210], in 85.9 Å² and 200 atoms; the film is strained by +1.0% and −1.1% in the plane and −0.4% along its normal", "values": {"valence_offset_eV": -3.48, "conduction_offset_eV": 2.69, "work_of_separation_J_per_m2": 1.62, "shortest_distance_across_A": 2.05, "interface_dipole_eV": 1.15, "alignment": "straddling (type I), with the lower conduction edge in SrMg₂Bi₂ and the higher valence edge in SrMg₂Bi₂"}, "standard_errors": {}, "definitions": {"valence_offset_eV": "The film's valence edge less the substrate's.", "conduction_offset_eV": "The film's conduction edge less the substrate's.", "work_of_separation_J_per_m2": "The energy to part the interface into two relaxed slabs, with the film still strained.", "shortest_distance_across_A": "The shortest distance between an atom of the substrate and one of the film.", "interface_dipole_eV": "How far joining raises the film's levels against the substrate's, from where a common vacuum level puts them."}, "search": ["the learned potential PET-MAD, with D3's dispersion, relaxed 32 placings of 2 pairs of endings, and has a work of separation of 1.58 J/m² for this one", "SrMg₂Bi₂ ends, before relaxing and in one cell of its face, in Mg, SrBi at 0.9 Å, Bi at 1.4 Å, Mg at 2.1 Å", "Si₂N₂O ends, before relaxing and in one cell of its face, in Si₂N₂, O at 0.5 Å, O at 0.9 Å, Si₂N₂ at 1.3 Å"], "other_endings": ["in the same DFT with Si₂N₂O ending in O, Si₂N₂ at 0.4 Å, Si₂N₂ at 1.9 Å, O at 2.3 Å, which ranks 0.32 J/m² behind: valence offset −2.87 eV, conduction offset +3.30 eV, dipole +1.24 eV and work of separation 1.51 J/m², with a bare ionisation energy of 7.42 eV for Si₂N₂O and N–Mg nearest across (its joined cell's furthest atom, of Bi, moved 1.14 Å)"], "bonding": "shortest distance across 2.05 Å (O–Mg, the film's atom first); contacts within 1.17 times their covalent radii and 0.7 Å of both atoms' shortest: O–Mg 2.3 per nm² at 2.05–2.06 Å, N–Mg 4.7 per nm² at 2.06–2.09 Å, O–Sr 2.3 per nm² at 2.56–2.59 Å, Si–Bi 4.7 per nm² at 2.65–2.72 Å", "structure": {"cell_A": [[4.796, 0.0, 0.0], [0.0, 17.92, 0.0], [0.0, 0.0, 53.76]], "symbols": "Mg Bi Sr Bi Mg Mg Bi Sr Bi Mg Mg Bi Sr Bi Mg Mg Bi Sr Bi Mg Mg Bi Sr Bi Mg Mg Bi Sr Bi Mg Mg Bi Sr Bi Mg Mg Bi Sr Bi Mg Mg Bi Sr Bi Mg Mg Bi Sr Bi Mg Mg Bi Sr Bi Mg Mg Bi Sr Bi Mg N N Si Si O O Si Si N N N N Si Si O O Si Si N N N N Si Si O O Si Si N N N N Si Si O O Si Si N N N N Si Si O O Si Si N N N N Si Si O O Si Si N N N N Si Si O O Si Si N N N N Si Si O O Si Si N N N N Si Si O O Si Si N N N N Si Si O O Si Si N N N N Si Si O O Si Si N N N N Si Si O O Si Si N N N N Si Si O O Si Si N N N N Si Si O O Si Si N N", "substrate_atoms": 60, "positions_from_the_learned_potential_A": [[2.39, 4.41, 7.34], [4.79, 5.91, 7.62], [2.39, 8.33, 8.06], [2.39, 1.74, 8.22], [4.79, 3.17, 9.1], [0.0, 6.27, 10.56], [2.4, 7.78, 11.4], [2.4, 1.26, 11.7], [4.8, 3.68, 11.99], [2.4, 5.18, 12.77], [2.4, 8.22, 14.3], [2.4, 0.76, 15.08], [0.0, 3.18, 15.38], [2.4, 5.61, 15.67], [0.0, 7.1, 16.45], [2.4, 1.19, 17.98], [0.0, 2.68, 18.76], [2.4, 5.11, 19.06], [4.8, 7.54, 19.35], [0.0, 0.07, 20.13], [4.8, 3.12, 21.66], [2.4, 4.61, 22.44], [0.06, 7.1, 22.72], [4.69, 0.45, 23.04], [2.31, 1.9, 23.62], [3.53, 4.79, 25.22], [1.15, 6.68, 26.12], [3.88, 0.27, 26.87], [1.28, 2.85, 26.19], [2.83, 4.58, 28.26], [4.79, 13.37, 7.34], [2.39, 14.87, 7.62], [4.79, 17.29, 8.06], [4.79, 10.7, 8.22], [2.39, 12.13, 9.1], [2.4, 15.23, 10.56], [4.79, 16.74, 11.4], [0.0, 10.22, 11.7], [2.4, 12.64, 11.99], [0.0, 14.14, 12.77], [4.8, 17.18, 14.3], [0.0, 9.72, 15.08], [2.4, 12.14, 15.38], [4.8, 14.57, 15.67], [2.4, 16.06, 16.45], [4.8, 10.15, 17.98], [2.4, 11.64, 18.76], [-0.0, 14.07, 19.06], [2.4, 16.5, 19.35], [2.4, 9.03, 20.13], [2.4, 12.08, 21.66], [0.0, 13.57, 22.44], [2.3, 16.0, 22.76], [2.47, 9.44, 23.04], [0.04, 10.92, 23.71], [4.38, 13.87, 25.27], [1.56, 15.73, 26.23], [3.57, 9.12, 26.84], [1.31, 11.59, 26.24], [2.86, 13.59, 28.16], [1.25, 7.21, 46.42], [1.25, 10.98, 46.42], [2.75, 7.62, 46.04], [2.75, 10.56, 46.04], [3.36, 9.09, 46.35], [0.68, 13.57, 45.52], [0.57, 6.22, 45.26], [0.57, 11.97, 45.26], [3.7, 6.66, 45.03], [3.7, 11.52, 45.03], [1.28, 11.66, 43.66], [1.28, 6.52, 43.67], [2.95, 12.0, 43.53], [2.95, 6.18, 43.53], [3.26, 13.57, 43.27], [0.81, 9.09, 42.81], [0.56, 10.67, 42.46], [0.56, 7.51, 42.46], [3.68, 11.04, 42.3], [3.68, 7.15, 42.31], [1.28, 7.16, 40.94], [1.29, 11.02, 40.94], [2.95, 7.52, 40.79], [2.95, 10.66, 40.79], [3.22, 9.09, 40.44], [0.82, 13.57, 40.07], [0.56, 6.18, 39.73], [0.56, 12.01, 39.73], [3.68, 6.54, 39.58], [3.68, 11.64, 39.58], [1.28, 11.64, 38.2], [1.29, 6.54, 38.2], [2.95, 12.0, 38.06], [2.95, 6.18, 38.05], [3.22, 13.57, 37.71], [0.82, 9.09, 37.34], [0.56, 10.66, 36.99], [0.56, 7.53, 36.99], [3.68, 11.02, 36.84], [3.68, 7.16, 36.84], [1.28, 7.16, 35.47], [1.29, 11.02, 35.47], [2.95, 7.52, 35.32], [2.95, 10.66, 35.32], [3.22, 9.09, 34.97], [0.82, 13.57, 34.61], [0.56, 6.18, 34.26], [0.56, 12.01, 34.26], [3.68, 6.54, 34.11], [3.68, 11.64, 34.11], [1.27, 11.65, 32.73], [1.27, 6.53, 32.72], [2.95, 12.0, 32.6], [2.94, 6.19, 32.59], [3.22, 4.61, 32.21], [0.85, 9.09, 31.86], [0.54, 10.65, 31.53], [0.53, 7.53, 31.51], [3.65, 10.94, 31.43], [3.64, 7.24, 31.42], [1.24, 7.2, 29.96], [1.26, 11.0, 29.99], [2.93, 7.49, 29.86], [2.95, 10.71, 29.88], [3.21, 9.1, 29.39], [0.94, 4.63, 29.03], [0.48, 6.26, 28.69], [0.51, 11.95, 28.73], [3.61, 6.42, 28.74], [3.63, 11.79, 28.78], [1.25, 16.17, 46.42], [1.25, 2.02, 46.42], [2.75, 16.58, 46.04], [2.75, 1.6, 46.04], [3.36, 0.13, 46.35], [0.68, 4.61, 45.52], [0.57, 15.18, 45.26], [0.57, 3.01, 45.26], [3.7, 15.62, 45.03], [3.7, 2.57, 45.03], [1.28, 2.7, 43.66], [1.28, 15.48, 43.67], [2.95, 3.04, 43.53], [2.95, 15.14, 43.53], [3.26, 4.61, 43.27], [0.81, 0.13, 42.81], [0.56, 1.71, 42.46], [0.56, 16.47, 42.46], [3.68, 2.08, 42.3], [3.68, 16.11, 42.31], [1.28, 16.12, 40.94], [1.29, 2.06, 40.94], [2.95, 16.48, 40.79], [2.95, 1.7, 40.79], [3.22, 0.13, 40.44], [0.82, 4.61, 40.07], [0.56, 15.14, 39.73], [0.56, 3.05, 39.73], [3.68, 15.5, 39.58], [3.68, 2.68, 39.58], [1.28, 2.69, 38.2], [1.29, 15.5, 38.2], [2.95, 3.04, 38.06], [2.95, 15.14, 38.05], [3.22, 4.61, 37.71], [0.82, 0.13, 37.34], [0.56, 1.7, 36.99], [0.56, 16.48, 36.99], [3.68, 2.06, 36.84], [3.68, 16.12, 36.84], [1.28, 16.12, 35.47], [1.29, 2.06, 35.47], [2.95, 16.48, 35.32], [2.95, 1.7, 35.32], [3.22, 0.13, 34.97], [0.82, 4.61, 34.61], [0.56, 15.14, 34.26], [0.56, 3.05, 34.26], [3.68, 15.5, 34.11], [3.68, 2.68, 34.11], [1.29, 2.69, 32.73], [1.29, 15.49, 32.73], [2.96, 3.04, 32.59], [2.97, 15.14, 32.59], [3.22, 13.57, 32.21], [0.88, 0.13, 31.86], [0.57, 1.69, 31.54], [0.58, 16.49, 31.52], [3.68, 1.99, 31.43], [3.69, 16.19, 31.43], [1.33, 16.14, 29.99], [1.31, 2.04, 29.99], [3.02, 16.44, 29.86], [2.99, 1.72, 29.88], [3.28, 0.13, 29.4], [1.0, 13.57, 29.0], [0.59, 15.2, 28.72], [0.55, 2.99, 28.75], [3.72, 15.38, 28.75], [3.68, 2.77, 28.74]], "relaxed_positions_A": [[2.39, 4.41, 7.34], [4.79, 5.91, 7.62], [2.39, 8.33, 8.06], [2.39, 1.74, 8.22], [4.79, 3.17, 9.1], [0.0, 6.27, 10.56], [2.4, 7.78, 11.4], [2.4, 1.26, 11.7], [4.8, 3.68, 11.99], [2.4, 5.18, 12.77], [2.4, 8.22, 14.3], [2.4, 0.76, 15.08], [0.0, 3.18, 15.38], [2.4, 5.61, 15.67], [0.0, 7.1, 16.45], [2.4, 1.19, 17.98], [0.0, 2.68, 18.76], [2.4, 5.11, 19.06], [4.8, 7.54, 19.35], [0.0, 0.07, 20.13], [4.8, 3.12, 21.66], [2.4, 4.61, 22.44], [0.08, 7.1, 22.72], [4.7, 0.45, 23.05], [2.32, 1.92, 23.64], [3.46, 4.86, 25.25], [1.13, 6.78, 26.13], [3.84, 0.33, 26.89], [1.24, 2.84, 26.18], [2.81, 4.6, 28.24], [4.79, 13.37, 7.34], [2.39, 14.87, 7.62], [4.79, 17.29, 8.06], [4.79, 10.7, 8.22], [2.39, 12.13, 9.1], [2.4, 15.23, 10.56], [4.79, 16.74, 11.4], [0.0, 10.22, 11.7], [2.4, 12.64, 11.99], [0.0, 14.14, 12.77], [4.8, 17.18, 14.3], [0.0, 9.72, 15.08], [2.4, 12.14, 15.38], [4.8, 14.57, 15.67], [2.4, 16.06, 16.45], [4.8, 10.15, 17.98], [2.4, 11.64, 18.76], [0.0, 14.07, 19.06], [2.4, 16.5, 19.35], [2.4, 9.03, 20.13], [2.4, 12.08, 21.66], [0.0, 13.57, 22.44], [2.32, 16.0, 22.77], [2.47, 9.44, 23.04], [0.05, 10.91, 23.7], [4.4, 13.86, 25.29], [1.5, 15.8, 26.25], [3.57, 9.14, 26.88], [1.31, 11.58, 26.24], [2.83, 13.59, 28.13], [1.25, 7.22, 46.43], [1.25, 10.99, 46.44], [2.74, 7.63, 46.05], [2.74, 10.57, 46.05], [3.35, 9.1, 46.36], [0.67, 13.58, 45.53], [0.56, 6.23, 45.27], [0.56, 11.97, 45.27], [3.7, 6.67, 45.05], [3.7, 11.53, 45.05], [1.27, 11.67, 43.68], [1.27, 6.53, 43.68], [2.94, 12.01, 43.54], [2.94, 6.19, 43.54], [3.25, 13.58, 43.28], [0.8, 9.1, 42.82], [0.55, 10.68, 42.48], [0.55, 7.52, 42.48], [3.68, 11.04, 42.32], [3.68, 7.16, 42.32], [1.28, 7.17, 40.95], [1.28, 11.03, 40.95], [2.95, 7.53, 40.8], [2.95, 10.67, 40.8], [3.22, 9.1, 40.45], [0.82, 13.58, 40.09], [0.55, 6.19, 39.74], [0.55, 12.01, 39.74], [3.68, 6.55, 39.59], [3.68, 11.65, 39.59], [1.28, 11.65, 38.22], [1.28, 6.55, 38.22], [2.95, 12.01, 38.07], [2.95, 6.19, 38.07], [3.22, 13.58, 37.72], [0.82, 9.1, 37.35], [0.55, 10.67, 37.0], [0.55, 7.53, 37.01], [3.68, 11.03, 36.85], [3.68, 7.17, 36.86], [1.28, 7.17, 35.48], [1.28, 11.03, 35.48], [2.95, 7.53, 35.33], [2.95, 10.67, 35.33], [3.22, 9.1, 34.99], [0.82, 13.58, 34.62], [0.55, 6.19, 34.27], [0.55, 12.01, 34.27], [3.68, 6.55, 34.12], [3.68, 11.65, 34.12], [1.27, 11.66, 32.74], [1.26, 6.54, 32.73], [2.94, 12.01, 32.6], [2.94, 6.2, 32.6], [3.22, 4.62, 32.23], [0.84, 9.1, 31.89], [0.54, 10.66, 31.54], [0.53, 7.54, 31.52], [3.65, 10.96, 31.44], [3.64, 7.24, 31.42], [1.24, 7.2, 29.97], [1.25, 11.01, 30.0], [2.93, 7.5, 29.87], [2.94, 10.72, 29.88], [3.22, 9.11, 29.42], [0.93, 4.64, 29.06], [0.47, 6.28, 28.69], [0.49, 11.95, 28.73], [3.59, 6.44, 28.74], [3.62, 11.78, 28.76], [1.25, 16.18, 46.43], [1.25, 2.03, 46.44], [2.74, 16.59, 46.05], [2.74, 1.61, 46.05], [3.35, 0.14, 46.36], [0.67, 4.62, 45.53], [0.56, 15.19, 45.27], [0.56, 3.01, 45.27], [3.7, 15.63, 45.05], [3.7, 2.57, 45.05], [1.27, 2.71, 43.68], [1.27, 15.49, 43.68], [2.94, 3.05, 43.54], [2.94, 15.15, 43.54], [3.25, 4.62, 43.28], [0.8, 0.14, 42.82], [0.55, 1.72, 42.48], [0.55, 16.48, 42.48], [3.68, 2.08, 42.32], [3.68, 16.12, 42.32], [1.28, 16.13, 40.95], [1.28, 2.07, 40.95], [2.95, 16.49, 40.8], [2.95, 1.71, 40.8], [3.22, 0.14, 40.45], [0.82, 4.62, 40.09], [0.55, 15.15, 39.74], [0.55, 3.05, 39.74], [3.68, 15.51, 39.59], [3.68, 2.69, 39.59], [1.28, 2.69, 38.22], [1.28, 15.51, 38.22], [2.95, 3.05, 38.07], [2.95, 15.15, 38.07], [3.22, 4.62, 37.72], [0.82, 0.14, 37.35], [0.55, 1.71, 37.0], [0.55, 16.49, 37.01], [3.68, 2.07, 36.85], [3.68, 16.13, 36.86], [1.28, 16.13, 35.48], [1.28, 2.07, 35.48], [2.95, 16.49, 35.33], [2.95, 1.71, 35.33], [3.22, 0.14, 34.99], [0.82, 4.62, 34.62], [0.55, 15.15, 34.27], [0.55, 3.05, 34.27], [3.68, 15.51, 34.12], [3.68, 2.69, 34.12], [1.28, 2.7, 32.74], [1.28, 15.5, 32.74], [2.95, 3.05, 32.6], [2.96, 15.16, 32.6], [3.23, 13.58, 32.23], [0.88, 0.14, 31.88], [0.56, 1.7, 31.54], [0.57, 16.5, 31.53], [3.67, 2.01, 31.43], [3.68, 16.19, 31.42], [1.31, 16.15, 29.99], [1.3, 2.06, 30.0], [3.0, 16.44, 29.86], [2.98, 1.73, 29.88], [3.27, 0.14, 29.41], [0.98, 13.58, 29.03], [0.57, 15.21, 28.73], [0.53, 3.01, 28.75], [3.7, 15.38, 28.75], [3.67, 2.77, 28.73]], "largest_force_eV_per_A": 0.089}, "notes_on_the_results": {"warnings": ["The joined cell has rearranged, moving an atom of Mg in SrMg₂Bi₂ by 2.2 Å, and another search could end elsewhere.", "The comparison with measurements had no search of the whole zone, and took every spin–orbit shift from r²SCAN, so it doesn't test how the edges of SrMg₂Bi₂ are found here."]}, "run_times": ["structure search with the learned potential PET-MAD and D3 (200 atoms): 475 s on 16 vCPUs (Intel Xeon).", "r²SCAN+rVV10 potentials and edges of a bulk crystal in our DFT code, 2 runs (5 to 10 atoms): 5 to 12 s each on 16 vCPUs (AMD EPYC).", "HSE06 band edges of a bulk crystal in our DFT code, 2 runs (5 to 10 atoms): 7 to 10 s each on 16 vCPUs (AMD EPYC).", "r²SCAN+rVV10 relaxation of a slab in our DFT code, 5 runs (60 to 200 atoms): 80 to 1,131 s each on 16 vCPUs (AMD EPYC).", "r²SCAN+rVV10 single point of a slab in our DFT code, 5 runs (60 to 200 atoms): 57 to 357 s each on 16 vCPUs (AMD EPYC).", "HSE06 band edges of SrMg₂Bi₂, at listed points and over the zone, in our DFT code (5 atoms): 22 s on 16 vCPUs (Intel Xeon).", "HSE06 band edges of SrMg₂Bi₂ over the zone, without and with spin–orbit coupling, each started from r²SCAN, in our DFT code (5 atoms): 219 s on 16 vCPUs (Intel Xeon).", "HSE06 band edges of Si₂N₂O, at listed points and over the zone, in our DFT code (10 atoms): 11 s on 16 vCPUs (AMD EPYC)."]}